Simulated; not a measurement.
{"material": "Pbam PbZrO₃(100) on Fm-3m RbCl(110)", "family": "junctions of semiconductors and insulators", "design": {"substrate": "RbCl", "film": "PbZrO3", "fit": 1}, "method": "One abrupt interface between two stoichiometric slabs in vacuum, at 0 K, with the film strained to the substrate. Indices are on the axes of each space group's standard setting. Each crystal was relaxed beforehand in r²SCAN+rVV10 in VASP. The learned potential PET-MAD ranked its faces and endings, and with D3 chose the arrangement, and but for magnetic metals and some other magnets set the film's thinning and inner displacements and each slab's far face, which DFT holds as they are. r²SCAN+rVV10 in our DFT code (PAW, 480 eV, dipole correction) relaxed up to 6 Å on each side of the interface, and the same atoms of each slab alone, for up to three pairs of endings. The values are those of the pair with the highest work of separation less the cost of its two cuts, which is the potential's less what the bare slabs gain in DFT. Band edges are those of the unstrained bulk crystals in HSE06, plus any spin–orbit shift from r²SCAN in VASP, lined up by the atoms' potentials in each slab's middle, and followed to the interface along any field there.", "check_against_measurements": {"summary": "The valence offsets were compared with published measurements on 103 pairs, whatever face was measured, and the conduction offsets on 40, many of them derived from measured gaps. They were 0.91 and 0.93 eV off (root mean square). Half of the valence offsets were within 0.38 eV, but 19 missed by over 1 eV, and the worst by 3.9 eV. Sorted afterwards, those with a face that is said to be made neutral by a partly filled plane, or with a warning of a field, did no better than predicting no change, and those with a gap of over 6 eV were about 1.2 eV off. The work and the dipole are unchecked. About a fifth of the library was added after this comparison: most of its magnets, ordered alloys and semimetals, every crystal of over 24 atoms, and those with Pr, Nd or a noble gas.", "properties": {"valence offset": {"bar": "missed, with a mean error in a change of 0.92 eV, against a bar of 0.35 and 1.76 for predicting no change", "least_change_taken_as_resolved": "0.95 eV"}, "conduction offset": {"bar": "missed, with a mean error in a change of 0.70 eV, against a bar of 0.35 and 1.42 for predicting no change", "least_change_taken_as_resolved": "0.95 eV"}}}, "known_limit": "Our DFT code often warns that a k-mesh, which is shifted off Γ, lacks the crystal's symmetry. For 107 bulk crystals with that warning, the HSE06 gaps were within 0.1 eV of VASP's. Its effect on the slabs is untested.", "warnings": ["Only those faces of PbZrO₃ that have small cells were tried, so it may have one of lower energy.", "Nothing tests how far the two crystals would react in time, or whether this interface could be grown. Other faces, endings or oxygen contents can give very different values."], "caution": "Some of these results are doubtful; see the notes after them.", "substrate": {"formula": "RbCl", "space_group": "Fm-3m", "lattice_lengths_A": [6.553, 6.553, 6.553], "face": "(110)", "cells_in_the_ending": 1, "outer_planes_before_relaxing": "RbCl, RbCl at 2.3 Å", "on_the_relaxed_bare_face": "each element's outermost atom lies at a depth of 0.0 Å for Cl and 0.0 Å for Rb", "hse06_gap_eV": 6.29, "r2scan_rvv10_gap_without_spin_orbit_coupling_eV": 5.52, "spin_orbit_coupling_included": true, "bare_ionisation_energy_eV": 7.0, "bare_electron_affinity_eV": 0.7}, "film": {"formula": "PbZrO3", "space_group": "Pbam", "lattice_lengths_A": [5.88, 11.804, 8.193], "face": "(100)", "cells_in_the_ending": 1, "outer_planes_before_relaxing": "PbO₂, PbZr₂ at 0.4 Å, O₆ at 1.7 Å, O₂ at 1.9 Å (the cut goes through a plane of Pb₂Zr₄O₂, and leaves it partly filled, with PbZr₂O₂)", "on_the_relaxed_bare_face": "each element's outermost atom lies at a depth of 0.0 Å for O, 0.7 Å for Zr and 0.8 Å for Pb", "note": "The lattice lengths are the unstrained crystal's, and the bare levels the strained film's.", "hse06_gap_eV": 3.53, "r2scan_rvv10_gap_without_spin_orbit_coupling_eV": 3.12, "spin_orbit_coupling_included": true, "bare_ionisation_energy_eV": 5.5, "bare_electron_affinity_eV": 1.97}, "fit": "1 cell of PbZrO₃(100) on 3 of RbCl(110), with [001] along [1-1-2], in 91.1 Å² and 188 atoms; the film is strained by −2.0% and −3.8% in the plane and +2.9% along its normal", "values": {"valence_offset_eV": 1.38, "conduction_offset_eV": -1.38, "work_of_separation_J_per_m2": 0.5, "shortest_distance_across_A": 2.67, "interface_dipole_eV": -0.12, "alignment": "straddling (type I), with the lower conduction edge in PbZrO₃ and the higher valence edge in PbZrO₃"}, "standard_errors": {}, "definitions": {"valence_offset_eV": "The film's valence edge less the substrate's.", "conduction_offset_eV": "The film's conduction edge less the substrate's.", "work_of_separation_J_per_m2": "The energy to part the interface into two relaxed slabs, with the film still strained.", "shortest_distance_across_A": "The shortest distance between an atom of the substrate and one of the film.", "interface_dipole_eV": "How far joining raises the film's levels against the substrate's, from where a common vacuum level puts them."}, "search": ["the learned potential PET-MAD, with D3's dispersion, relaxed 32 placings of 2 pairs of endings, and has a work of separation of 0.56 J/m² for this one", "RbCl ends, before relaxing and in one cell of its face, in RbCl, RbCl at 2.3 Å", "PbZrO₃ ends, before relaxing and in one cell of its face, in PbO₂, PbZr₂ at 0.4 Å, O₆ at 1.7 Å, O₂ at 1.9 Å (the cut goes through a plane of Pb₂Zr₄O₂, and leaves it partly filled, with PbZr₂O₂)"], "other_endings": ["in the same DFT with PbZrO₃ ending in O₂, Pb₂Zr₂ at 0.4 Å, O₆ at 1.7 Å, O₂ at 1.9 Å (the cut goes through a plane of Pb₃Zr₄O₃, and leaves it partly filled, with Pb₂Zr₂O), which ranks 0.11 J/m² behind: valence offset +1.99 eV, conduction offset −0.77 eV, dipole +0.44 eV and work of separation 0.43 J/m², with a bare ionisation energy of 5.45 eV for PbZrO₃ and Zr–Cl nearest across (its joined cell's furthest atom, of Pb, moved 1.64 Å; less sure, for a rearranged joined cell, a rearranged bare slab and the start of a reaction or of mixing)"], "bonding": "shortest distance across 2.67 Å (O–Rb, the film's atom first); contacts within 1.17 times their covalent radii and 0.7 Å of both atoms' shortest: O–Rb 6.6 per nm² at 2.67–3.24 Å, Zr–Cl 2.2 per nm² at 2.70–2.79 Å, Pb–Cl 1.1 per nm² at 2.84 Å, Pb–Rb 1.1 per nm² at 3.75 Å", "structure": {"cell_A": [[4.634, 6.553, 0.0], [-9.268, 6.553, 0.0], [0.0, 0.0, 53.76]], "symbols": "Rb Cl Rb Cl Rb Cl Rb Cl Rb Cl Rb Cl Rb Cl Rb Cl Rb Cl Rb Cl Rb Cl Rb Cl Rb Cl Rb Cl Rb Cl Rb Cl Rb Cl Rb Cl Rb Cl Rb Cl Rb Cl Rb Cl Rb Cl Rb Cl O Pb O Zr Zr Pb O O O O O O O O O Pb Pb O Zr Zr Zr Zr O Pb Pb O O O O O O O O O O Pb Pb O Zr Zr Zr Zr O Pb Pb O O O O O O O O O O Pb Pb O Zr Zr Zr Zr O Pb Pb O O O O O O O O O O Pb Pb O Zr Zr Zr Zr O Pb Pb O O O O O O O O O O Pb Pb O Zr Zr Zr Zr O Pb Pb O O O O O O O O O O Pb Pb O Zr Zr Zr Zr O Pb Pb O O O O O O O O O Pb Zr Zr O Pb O", "substrate_atoms": 48, "positions_from_the_learned_potential_A": [[-2.32, 9.83, 7.14], [-2.31, 6.55, 7.13], [-4.63, 6.56, 9.36], [-4.64, 9.83, 9.32], [-2.32, 9.83, 11.7], [-2.32, 6.55, 11.7], [-4.63, 6.55, 14.02], [-4.63, 9.83, 14.02], [-2.32, 9.83, 16.34], [-2.32, 6.55, 16.34], [-4.63, 6.55, 18.65], [-4.63, 9.83, 18.65], [-2.4, 9.83, 20.91], [-2.77, 6.38, 21.1], [-2.89, 7.77, 24.77], [-4.59, 10.04, 23.35], [2.31, 3.28, 7.14], [-6.94, 6.55, 7.13], [-9.26, 6.56, 9.36], [-0.0, 3.28, 9.32], [2.32, 3.28, 11.7], [-6.95, 6.55, 11.7], [0.0, 0.0, 14.02], [-0.0, 3.28, 14.02], [2.32, 3.28, 16.34], [-6.95, 6.55, 16.34], [0.0, 0.0, 18.65], [-0.0, 3.28, 18.65], [-6.75, 9.55, 20.97], [-6.98, 6.42, 21.24], [-8.13, 6.49, 24.49], [0.1, 2.77, 23.32], [-2.32, 3.28, 7.14], [2.33, 6.55, 7.13], [0.01, 6.56, 9.36], [-4.64, 3.28, 9.32], [-2.32, 3.28, 11.7], [2.32, 6.55, 11.7], [-0.0, 6.55, 14.02], [0.0, 9.83, 14.02], [-2.32, 3.28, 16.34], [2.32, 6.55, 16.34], [-0.0, 6.55, 18.65], [0.0, 9.83, 18.65], [-2.48, 3.01, 21.09], [2.6, 6.4, 20.93], [-0.04, 5.54, 21.94], [-0.27, 8.53, 22.86], [2.25, 4.28, 46.53], [-0.37, 6.13, 45.83], [-0.12, 1.05, 46.63], [3.43, 5.95, 45.95], [1.08, 2.63, 45.95], [-6.72, 5.71, 45.78], [-4.45, 11.82, 44.81], [-7.09, 8.11, 44.81], [-5.01, 6.28, 44.45], [-2.04, 10.46, 44.44], [-0.07, 3.62, 44.74], [2.13, 6.7, 44.73], [-2.03, 5.6, 44.48], [-0.41, 7.88, 44.49], [-4.71, 9.21, 43.3], [-4.81, 4.37, 43.18], [-2.37, 7.57, 43.33], [-7.33, 6.15, 42.75], [-1.23, 4.29, 43.12], [1.1, 7.57, 43.13], [-5.84, 7.57, 43.07], [-3.53, 10.83, 43.07], [-2.67, 2.86, 43.08], [2.34, 4.23, 42.84], [0.07, 0.93, 42.72], [0.3, 5.67, 42.67], [-7.11, 8.69, 41.8], [-5.02, 11.65, 41.79], [2.35, 7.12, 41.49], [-0.38, 3.25, 41.49], [-2.36, 10.17, 41.52], [-4.83, 6.68, 41.53], [-0.26, 8.14, 41.56], [-2.21, 5.38, 41.56], [1.94, 4.51, 40.4], [-2.38, 2.64, 40.37], [-0.12, 5.98, 40.33], [0.22, 0.81, 40.25], [-1.25, 9.22, 40.13], [-3.57, 5.95, 40.13], [3.39, 5.94, 40.03], [1.07, 2.67, 40.02], [-4.41, 4.09, 39.9], [-4.76, 9.26, 39.82], [-7.01, 5.92, 39.79], [-2.69, 7.78, 39.77], [-4.78, 11.4, 38.72], [-6.79, 8.55, 38.72], [-4.93, 6.46, 38.57], [-2.19, 10.34, 38.57], [-0.2, 3.33, 38.57], [2.35, 6.92, 38.57], [-2.34, 5.4, 38.41], [-0.32, 8.25, 38.41], [-4.42, 9.01, 37.37], [-4.73, 4.32, 37.35], [-2.35, 7.55, 37.31], [-7.34, 6.16, 37.23], [-1.23, 4.3, 37.11], [1.09, 7.57, 37.11], [-5.86, 7.57, 37.0], [-3.55, 10.85, 37.0], [-2.71, 2.88, 36.88], [2.28, 4.26, 36.8], [-0.1, 1.05, 36.76], [0.21, 5.74, 36.74], [-6.98, 8.67, 35.7], [-4.95, 11.52, 35.69], [2.45, 7.06, 35.54], [-0.29, 3.18, 35.54], [-2.28, 10.19, 35.55], [-4.83, 6.6, 35.54], [-0.14, 8.13, 35.39], [-2.16, 5.27, 35.39], [1.94, 4.51, 34.35], [-2.38, 2.64, 34.32], [-0.12, 5.98, 34.28], [0.22, 0.81, 34.2], [-1.25, 9.22, 34.08], [-3.57, 5.95, 34.08], [3.39, 5.94, 33.98], [1.07, 2.67, 33.97], [-4.41, 4.09, 33.85], [-4.76, 9.26, 33.77], [-7.01, 5.92, 33.74], [-2.69, 7.78, 33.71], [-4.78, 11.4, 32.67], [-6.79, 8.55, 32.67], [-4.93, 6.46, 32.52], [-2.19, 10.34, 32.52], [-0.2, 3.33, 32.52], [2.35, 6.92, 32.52], [-2.34, 5.4, 32.36], [-0.32, 8.25, 32.36], [-4.42, 9.01, 31.32], [-4.73, 4.32, 31.3], [-2.35, 7.55, 31.25], [-7.34, 6.16, 31.18], [-1.23, 4.3, 31.06], [1.09, 7.57, 31.06], [-5.86, 7.57, 30.95], [-3.55, 10.85, 30.95], [-2.71, 2.88, 30.83], [2.26, 4.33, 30.64], [-0.17, 1.11, 30.93], [0.17, 5.76, 30.67], [-6.78, 8.65, 29.46], [-4.85, 11.36, 29.43], [2.6, 6.96, 29.66], [-0.14, 3.08, 29.67], [-2.15, 10.21, 29.63], [-4.81, 6.45, 29.6], [0.01, 8.17, 29.3], [-2.16, 5.06, 29.23], [1.84, 4.62, 28.38], [-2.45, 2.75, 28.34], [-0.17, 5.98, 28.19], [0.24, 0.83, 27.82], [-1.3, 9.21, 28.05], [-3.61, 5.99, 27.99], [3.37, 6.04, 27.9], [1.11, 2.66, 27.95], [-4.37, 4.03, 27.77], [-4.76, 9.41, 27.65], [-6.95, 5.86, 28.01], [-2.64, 7.72, 27.92], [-5.11, 11.36, 26.49], [-6.82, 9.05, 26.43], [-5.14, 6.43, 26.66], [-2.26, 10.48, 26.7], [-0.3, 3.59, 26.76], [2.12, 6.8, 26.46], [-2.58, 5.36, 26.17], [-0.44, 8.39, 26.25], [-4.95, 4.43, 25.46], [-1.27, 4.25, 25.23], [0.9, 7.64, 25.12], [-2.65, 2.8, 24.79], [2.55, 4.24, 25.04], [-0.08, 5.84, 24.61]], "relaxed_positions_A": [[-2.32, 9.83, 7.14], [-2.31, 6.55, 7.13], [-4.63, 6.56, 9.36], [-4.64, 9.83, 9.32], [-2.32, 9.83, 11.7], [-2.32, 6.55, 11.7], [-4.63, 6.55, 14.02], [-4.63, 9.83, 14.02], [-2.32, 9.83, 16.34], [-2.32, 6.55, 16.34], [-4.63, 6.55, 18.65], [-4.63, 9.83, 18.65], [-2.41, 9.82, 20.94], [-2.77, 6.38, 21.09], [-2.88, 7.78, 24.79], [-4.58, 10.04, 23.35], [2.31, 3.28, 7.14], [-6.94, 6.55, 7.13], [-9.26, 6.56, 9.36], [-0.0, 3.28, 9.32], [2.32, 3.28, 11.7], [-6.95, 6.55, 11.7], [0.0, 0.0, 14.02], [0.0, 3.28, 14.02], [2.32, 3.28, 16.34], [-6.95, 6.55, 16.34], [0.0, 0.0, 18.65], [0.0, 3.28, 18.65], [-6.76, 9.56, 20.99], [-6.99, 6.43, 21.16], [-8.1, 6.49, 24.53], [0.13, 2.77, 23.31], [-2.32, 3.28, 7.14], [2.33, 6.55, 7.13], [0.01, 6.56, 9.36], [-4.64, 3.28, 9.32], [-2.32, 3.28, 11.7], [2.32, 6.55, 11.7], [0.0, 6.55, 14.02], [0.0, 9.83, 14.02], [-2.32, 3.28, 16.34], [2.32, 6.55, 16.34], [0.0, 6.55, 18.65], [0.0, 9.83, 18.65], [-2.48, 3.01, 21.12], [2.57, 6.41, 20.88], [-0.04, 5.54, 21.95], [-0.28, 8.53, 22.86], [2.25, 4.29, 46.53], [-0.38, 6.14, 45.83], [-0.13, 1.06, 46.63], [3.43, 5.95, 45.96], [1.08, 2.63, 45.96], [-6.73, 5.71, 45.78], [-4.45, 11.83, 44.82], [-7.1, 8.11, 44.81], [-5.02, 6.28, 44.45], [-2.04, 10.47, 44.44], [-0.07, 3.62, 44.74], [2.12, 6.7, 44.73], [-2.03, 5.61, 44.48], [-0.41, 7.88, 44.49], [-4.71, 9.22, 43.3], [-4.82, 4.38, 43.18], [-2.37, 7.57, 43.34], [-7.34, 6.16, 42.75], [-1.23, 4.29, 43.12], [1.09, 7.57, 43.13], [-5.85, 7.57, 43.07], [-3.54, 10.84, 43.07], [-2.68, 2.86, 43.08], [2.33, 4.23, 42.84], [0.06, 0.93, 42.73], [0.3, 5.67, 42.67], [-7.12, 8.69, 41.8], [-5.02, 11.65, 41.8], [2.35, 7.12, 41.49], [-0.39, 3.25, 41.5], [-2.37, 10.17, 41.52], [-4.83, 6.69, 41.53], [-0.27, 8.15, 41.56], [-2.22, 5.38, 41.56], [1.94, 4.51, 40.4], [-2.38, 2.65, 40.37], [-0.13, 5.98, 40.33], [0.22, 0.81, 40.25], [-1.25, 9.23, 40.13], [-3.57, 5.95, 40.13], [3.38, 5.95, 40.03], [1.06, 2.67, 40.02], [-4.41, 4.09, 39.9], [-4.76, 9.26, 39.82], [-7.01, 5.93, 39.79], [-2.7, 7.79, 39.77], [-4.78, 11.41, 38.72], [-6.8, 8.56, 38.72], [-4.93, 6.47, 38.57], [-2.2, 10.34, 38.57], [-0.2, 3.33, 38.57], [2.35, 6.92, 38.57], [-2.35, 5.4, 38.41], [-0.32, 8.25, 38.41], [-4.43, 9.02, 37.37], [-4.74, 4.33, 37.35], [-2.36, 7.55, 37.31], [-7.34, 6.16, 37.23], [-1.23, 4.3, 37.11], [1.09, 7.58, 37.11], [-5.87, 7.58, 37.0], [-3.55, 10.86, 37.0], [-2.71, 2.89, 36.88], [2.27, 4.27, 36.8], [-0.1, 1.05, 36.76], [0.21, 5.74, 36.74], [-6.98, 8.67, 35.7], [-4.96, 11.52, 35.69], [2.44, 7.07, 35.54], [-0.29, 3.19, 35.54], [-2.28, 10.2, 35.55], [-4.83, 6.6, 35.54], [-0.14, 8.14, 35.39], [-2.16, 5.28, 35.39], [1.94, 4.51, 34.35], [-2.38, 2.65, 34.32], [-0.13, 5.98, 34.28], [0.22, 0.81, 34.2], [-1.25, 9.23, 34.08], [-3.57, 5.95, 34.08], [3.38, 5.95, 33.98], [1.06, 2.67, 33.97], [-4.41, 4.09, 33.85], [-4.76, 9.26, 33.77], [-7.01, 5.93, 33.74], [-2.7, 7.79, 33.72], [-4.78, 11.41, 32.67], [-6.8, 8.56, 32.67], [-4.93, 6.47, 32.52], [-2.2, 10.34, 32.52], [-0.2, 3.33, 32.52], [2.35, 6.92, 32.52], [-2.35, 5.4, 32.36], [-0.32, 8.25, 32.36], [-4.43, 9.02, 31.32], [-4.74, 4.33, 31.3], [-2.36, 7.55, 31.26], [-7.34, 6.16, 31.18], [-1.23, 4.3, 31.06], [1.09, 7.58, 31.06], [-5.87, 7.58, 30.95], [-3.55, 10.86, 30.95], [-2.71, 2.89, 30.83], [2.25, 4.33, 30.63], [-0.18, 1.11, 30.95], [0.16, 5.77, 30.66], [-6.76, 8.66, 29.44], [-4.85, 11.36, 29.42], [2.6, 6.96, 29.67], [-0.14, 3.08, 29.67], [-2.15, 10.21, 29.63], [-4.8, 6.45, 29.61], [0.02, 8.18, 29.29], [-2.15, 5.06, 29.23], [1.84, 4.61, 28.37], [-2.46, 2.75, 28.34], [-0.17, 5.98, 28.18], [0.24, 0.83, 27.83], [-1.3, 9.21, 28.05], [-3.61, 5.99, 27.99], [3.37, 6.04, 27.91], [1.09, 2.66, 27.95], [-4.38, 4.03, 27.78], [-4.79, 9.4, 27.66], [-6.94, 5.85, 28.04], [-2.61, 7.71, 27.89], [-5.11, 11.36, 26.5], [-6.83, 9.06, 26.42], [-5.14, 6.44, 26.68], [-2.27, 10.49, 26.72], [-0.3, 3.6, 26.76], [2.11, 6.79, 26.46], [-2.6, 5.33, 26.16], [-0.41, 8.42, 26.24], [-4.94, 4.43, 25.48], [-1.27, 4.24, 25.22], [0.9, 7.63, 25.11], [-2.62, 2.77, 24.76], [2.55, 4.25, 25.05], [-0.11, 5.85, 24.61]], "largest_force_eV_per_A": 0.071}, "notes_on_the_results": {"warnings": ["In the slab of PbZrO₃, the elements' potentials have shifted from the bulk's by amounts that differ by 0.32 eV, and their mean places its edges.", "PbZrO₃'s bare levels, and so the dipole, are those of its partly filled plane, and may be far from a real surface's. So may the line-up, where the crystals hardly bond.", "The joined cell has rearranged, moving an atom of Rb in RbCl by 2.6 Å, and another search could end elsewhere."]}, "run_times": ["structure search with the learned potential PET-MAD and D3 (188 atoms): 635 s on 16 vCPUs (AMD EPYC).", "r²SCAN+rVV10 potentials and edges of a bulk crystal in our DFT code, 2 runs (2 to 40 atoms): 4 to 16 s each on 16 vCPUs (AMD EPYC, Intel Xeon).", "HSE06 band edges of a bulk crystal in our DFT code (2 atoms): 5 s on 16 vCPUs (AMD EPYC).", "HSE06 band edges of a bulk crystal in our DFT code (40 atoms): 50 s on 60 vCPUs (AMD EPYC).", "r²SCAN+rVV10 relaxation of a slab in our DFT code, 5 runs (48 to 188 atoms): 31 to 491 s each on 16 vCPUs (Intel Xeon).", "r²SCAN+rVV10 single point of a slab in our DFT code, 5 runs (48 to 188 atoms): 35 to 269 s each on 16 vCPUs (Intel Xeon)."]}